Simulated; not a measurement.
{"material": "P-42₁m BaTe₃(100) on F-43m CdTe(111)B", "family": "junctions of semiconductors and insulators", "design": {"substrate": "CdTe", "film": "BaTe3", "fit": 1}, "method": "One abrupt interface between two stoichiometric slabs in vacuum, at 0 K, with the film strained to the substrate. Indices are on the axes of each space group's standard setting. Each crystal was relaxed beforehand in r²SCAN+rVV10 in VASP. The learned potential PET-MAD ranked its faces and endings, and with D3 chose the arrangement, and but for magnetic metals and some other magnets set the film's thinning and inner displacements and each slab's far face, which DFT holds as they are. r²SCAN+rVV10 in our DFT code (PAW, 480 eV, dipole correction) relaxed up to 6 Å on each side of the interface, and the same atoms of each slab alone, for up to three pairs of endings. The values are those of the pair with the highest work of separation less the cost of its two cuts, which is the potential's less what the bare slabs gain in DFT. Band edges are those of the unstrained bulk crystals in HSE06, plus any spin–orbit shift from r²SCAN in VASP, lined up by the atoms' potentials in each slab's middle, and followed to the interface along any field there.", "check_against_measurements": {"summary": "The valence offsets were compared with published measurements on 103 pairs, whatever face was measured, and the conduction offsets on 40, many of them derived from measured gaps. They were 0.91 and 0.93 eV off (root mean square). Half of the valence offsets were within 0.38 eV, but 19 missed by over 1 eV, and the worst by 3.9 eV. Sorted afterwards, those with a face that is said to be made neutral by a partly filled plane, or with a warning of a field, did no better than predicting no change, and those with a gap of over 6 eV were about 1.2 eV off. The work and the dipole are unchecked. About a fifth of the library was added after this comparison: most of its magnets, ordered alloys and semimetals, every crystal of over 24 atoms, and those with Pr, Nd or a noble gas.", "properties": {"valence offset": {"bar": "missed, with a mean error in a change of 0.92 eV, against a bar of 0.35 and 1.76 for predicting no change", "least_change_taken_as_resolved": "0.95 eV"}, "conduction offset": {"bar": "missed, with a mean error in a change of 0.70 eV, against a bar of 0.35 and 1.42 for predicting no change", "least_change_taken_as_resolved": "0.95 eV"}}}, "known_limit": "Our DFT code often warns that a k-mesh, which is shifted off Γ, lacks the crystal's symmetry. For 107 bulk crystals with that warning, the HSE06 gaps were within 0.1 eV of VASP's. Its effect on the slabs is untested.", "warnings": ["Nothing tests how far the two crystals would react in time, or whether this interface could be grown. Other faces, endings or oxygen contents can give very different values."], "caution": "Some of these results are doubtful; see the notes after them.", "substrate": {"formula": "CdTe", "space_group": "F-43m", "lattice_lengths_A": [6.527, 6.527, 6.527], "face": "(111)B", "cells_in_the_ending": 4, "outer_planes_before_relaxing": "Te₃, Cd₄ at 0.9 Å", "on_the_relaxed_bare_face": "each element's outermost atom lies at a depth of 0.0 Å for Te and 1.2 Å for Cd", "hse06_gap_eV": 1.29, "r2scan_rvv10_gap_without_spin_orbit_coupling_eV": 1.17, "spin_orbit_coupling_included": true, "bare_ionisation_energy_eV": 5.96, "bare_electron_affinity_eV": 4.66}, "film": {"formula": "BaTe3", "space_group": "P-42_1m", "lattice_lengths_A": [7.971, 7.971, 4.426], "face": "(100)", "cells_in_the_ending": 1, "outer_planes_before_relaxing": "Te, BaTe at 1.6 Å", "on_the_relaxed_bare_face": "each element's outermost atom lies at a depth of 0.0 Å for Te and 2.0 Å for Ba", "note": "The lattice lengths are the unstrained crystal's, and the bare levels the strained film's.", "hse06_gap_eV": 1.38, "r2scan_rvv10_gap_without_spin_orbit_coupling_eV": 1.07, "spin_orbit_coupling_included": true, "bare_ionisation_energy_eV": 5.72, "bare_electron_affinity_eV": 4.34}, "fit": "2 cells of BaTe₃(100) on 4 of CdTe(111)B, with [01-1] along [10-1], in 73.8 Å² and 96 atoms; the film is strained by +4.3% and +0.3% in the plane and −1.5% along its normal", "values": {"valence_offset_eV": -0.3, "conduction_offset_eV": -0.21, "work_of_separation_J_per_m2": 0.63, "shortest_distance_across_A": 2.77, "interface_dipole_eV": -0.53, "alignment": "staggered (type II), with the lower conduction edge in BaTe₃ and the higher valence edge in CdTe"}, "standard_errors": {"work_of_separation_J_per_m2": 0.08, "valence_offset_eV": 0.38, "conduction_offset_eV": 0.38, "interface_dipole_eV": 0.74, "shortest_distance_across_A": 0.02}, "definitions": {"valence_offset_eV": "The film's valence edge less the substrate's.", "conduction_offset_eV": "The film's conduction edge less the substrate's.", "work_of_separation_J_per_m2": "The energy to part the interface into two relaxed slabs, with the film still strained.", "shortest_distance_across_A": "The shortest distance between an atom of the substrate and one of the film.", "interface_dipole_eV": "How far joining raises the film's levels against the substrate's, from where a common vacuum level puts them.", "standard_errors": "Rough allowances for tied endings, a field in a slab, charge in r²SCAN's bands or a semimetal's gap on the k-mesh. They aren't statistical, and leave out the method's own error."}, "search": ["the learned potential PET-MAD, with D3's dispersion, relaxed 32 placings of 2 pairs of endings, and has a work of separation of 0.62 J/m² for this one", "CdTe(111)B is made neutral by a partly filled outer plane, and ends, before relaxing and in 4 cells of its face, in Te₃, Cd₄ at 0.9 Å", "BaTe₃ ends, before relaxing and in one cell of its face, in Te, BaTe at 1.6 Å"], "other_endings": ["in the same DFT with CdTe ending in Cd, Te₄ at 2.8 Å, which ranks 0.04 J/m² behind: valence offset +0.47 eV, conduction offset +0.56 eV, dipole +0.95 eV and work of separation 0.46 J/m², with a bare ionisation energy of 5.24 eV for CdTe and Te–Te nearest across (its joined cell's furthest atom, of Te, moved 1.59 Å; less sure, for a field in a slab, a rearranged joined cell, a rearranged bare slab and the start of a reaction or of mixing)", "another pair of endings ties with the first, in this ranking or in the potential's alone, so its values could have come first"], "bonding": "shortest distance across 2.77 Å (Te–Te, the film's atom first); contacts within 1.17 times their covalent radii and 0.7 Å of both atoms' shortest: Te–Te 1.4 per nm² at 2.77 Å, Te–Cd 4.1 per nm² at 2.81–2.86 Å, Ba–Te 2.7 per nm² at 3.52–3.57 Å", "structure": {"cell_A": [[9.23, 0.0, 0.0], [4.615, 7.994, 0.0], [0.0, 0.0, 60.48]], "symbols": "Te Cd Cd Cd Cd Te Te Te Te Cd Cd Cd Cd Te Te Te Te Cd Cd Cd Cd Te Te Te Te Cd Cd Cd Cd Te Te Te Te Cd Cd Cd Cd Te Te Te Te Cd Cd Cd Cd Te Te Te Te Ba Te Te Te Ba Te Te Te Ba Te Te Te Ba Te Te Te Ba Te Te Te Ba Te Te Te Ba Te Te Te Ba Te Te Te Ba Te Te Te Ba Te Te Te Ba Te Te Te Ba Te Te", "substrate_atoms": 48, "positions_from_the_learned_potential_A": [[2.31, 4.0, 7.15], [2.31, 1.56, 8.83], [4.42, 5.21, 8.84], [6.93, 1.34, 9.95], [9.44, 5.22, 8.84], [4.59, 2.68, 10.16], [6.93, 6.67, 9.5], [9.26, 2.68, 10.16], [11.54, 6.64, 10.16], [4.62, 2.66, 12.93], [6.92, 6.66, 12.93], [9.23, 2.66, 12.93], [11.54, 6.66, 12.93], [6.92, 4.0, 13.87], [4.62, -0.0, 13.87], [2.31, 4.0, 13.87], [0.0, 0.0, 13.87], [6.92, 4.0, 16.7], [4.62, -0.0, 16.7], [2.31, 4.0, 16.7], [0.0, 0.0, 16.7], [9.23, 5.33, 17.64], [6.92, 1.33, 17.64], [4.62, 5.33, 17.64], [2.31, 1.33, 17.64], [9.23, 5.33, 20.47], [6.92, 1.33, 20.47], [4.62, 5.33, 20.47], [2.31, 1.33, 20.47], [11.54, 6.66, 21.41], [9.23, 2.66, 21.41], [6.92, 6.66, 21.41], [4.62, 2.66, 21.41], [11.48, 6.7, 24.25], [9.23, 2.64, 24.21], [7.0, 6.65, 24.24], [4.7, 2.62, 24.24], [4.63, 7.97, 25.09], [2.33, 3.98, 25.0], [4.61, 0.01, 25.34], [6.97, 3.98, 25.22], [9.23, 0.19, 27.89], [11.41, 3.89, 27.77], [4.58, 0.09, 28.24], [7.24, 3.92, 28.08], [4.71, 5.3, 28.31], [6.98, 1.32, 29.16], [9.41, 5.36, 29.11], [7.37, 2.85, 53.33], [6.88, 5.78, 51.35], [8.04, 0.57, 51.89], [3.45, 5.03, 50.3], [7.12, 2.99, 49.28], [10.3, 3.81, 47.74], [6.53, 5.25, 47.73], [4.28, 4.67, 46.15], [7.74, 2.63, 45.39], [6.81, 5.8, 43.82], [8.26, 0.36, 43.81], [3.6, 4.94, 42.24], [7.06, 2.99, 41.46], [10.3, 3.81, 39.89], [6.53, 5.25, 39.88], [4.28, 4.67, 38.3], [7.74, 2.63, 37.54], [6.81, 5.8, 35.97], [8.26, 0.36, 35.96], [3.62, 5.02, 34.38], [7.39, 3.28, 33.62], [10.44, 3.51, 31.97], [6.72, 5.56, 32.25], [4.12, 5.03, 31.01], [9.67, 6.84, 53.33], [4.58, 1.78, 51.35], [10.35, 4.57, 51.89], [1.14, 1.03, 50.3], [9.43, 6.99, 49.28], [12.61, 7.81, 47.74], [4.23, 1.26, 47.73], [1.97, 0.68, 46.15], [10.05, 6.62, 45.39], [4.51, 1.81, 43.82], [10.57, 4.36, 43.81], [1.29, 0.95, 42.24], [9.37, 6.99, 41.46], [12.61, 7.81, 39.89], [4.23, 1.26, 39.88], [1.97, 0.68, 38.3], [10.05, 6.62, 37.54], [4.51, 1.81, 35.97], [10.57, 4.36, 35.96], [1.34, 0.95, 34.3], [9.25, 6.72, 33.6], [7.53, 0.06, 32.39], [4.17, 1.22, 32.5], [2.2, 1.41, 29.12]], "relaxed_positions_A": [[2.31, 4.0, 7.15], [2.31, 1.56, 8.83], [4.42, 5.21, 8.84], [6.93, 1.34, 9.95], [9.44, 5.22, 8.84], [4.59, 2.68, 10.16], [6.93, 6.67, 9.5], [9.26, 2.68, 10.16], [11.54, 6.64, 10.16], [4.62, 2.66, 12.93], [6.92, 6.66, 12.93], [9.23, 2.66, 12.93], [11.54, 6.66, 12.93], [6.92, 4.0, 13.87], [4.62, 0.0, 13.87], [2.31, 4.0, 13.87], [0.0, 0.0, 13.87], [6.92, 4.0, 16.7], [4.62, 0.0, 16.7], [2.31, 4.0, 16.7], [0.0, 0.0, 16.7], [9.23, 5.33, 17.64], [6.92, 1.33, 17.64], [4.62, 5.33, 17.64], [2.31, 1.33, 17.64], [9.23, 5.33, 20.47], [6.92, 1.33, 20.47], [4.62, 5.33, 20.47], [2.31, 1.33, 20.47], [11.54, 6.66, 21.41], [9.23, 2.66, 21.41], [6.92, 6.66, 21.41], [4.62, 2.66, 21.41], [11.48, 6.71, 24.24], [9.22, 2.64, 24.2], [7.0, 6.66, 24.24], [4.69, 2.62, 24.24], [4.63, 7.97, 25.09], [2.32, 3.98, 25.01], [4.62, 0.02, 25.33], [6.98, 3.99, 25.21], [9.22, 0.2, 27.89], [11.39, 3.88, 27.78], [4.59, 0.12, 28.22], [7.26, 3.93, 28.06], [4.7, 5.29, 28.32], [6.99, 1.35, 29.17], [9.41, 5.39, 29.11], [7.37, 2.82, 53.36], [6.89, 5.76, 51.38], [8.05, 0.55, 51.92], [3.46, 5.01, 50.33], [7.13, 2.97, 49.31], [10.31, 3.79, 47.77], [6.54, 5.23, 47.76], [4.28, 4.65, 46.18], [7.75, 2.6, 45.42], [6.82, 5.78, 43.85], [8.27, 0.34, 43.84], [3.61, 4.92, 42.27], [7.07, 2.97, 41.49], [10.31, 3.79, 39.92], [6.54, 5.23, 39.91], [4.28, 4.65, 38.33], [7.75, 2.6, 37.57], [6.82, 5.78, 36.0], [8.27, 0.34, 35.99], [3.6, 4.99, 34.4], [7.37, 3.25, 33.66], [10.41, 3.53, 31.99], [6.73, 5.55, 32.3], [4.15, 4.99, 31.02], [9.68, 6.82, 53.36], [4.58, 1.76, 51.38], [10.36, 4.54, 51.92], [1.15, 1.01, 50.33], [9.44, 6.96, 49.31], [12.62, 7.78, 47.77], [4.23, 1.23, 47.76], [1.98, 0.65, 46.18], [10.06, 6.6, 45.42], [4.51, 1.78, 43.85], [10.58, 4.33, 43.84], [1.3, 0.92, 42.27], [9.37, 6.96, 41.49], [12.62, 7.78, 39.92], [4.23, 1.23, 39.91], [1.98, 0.65, 38.33], [10.06, 6.6, 37.57], [4.51, 1.78, 36.0], [10.58, 4.33, 35.99], [1.32, 0.93, 34.32], [9.24, 6.77, 33.61], [7.54, 0.03, 32.38], [4.18, 1.25, 32.5], [2.21, 1.4, 29.12]], "largest_force_eV_per_A": 0.034}, "notes_on_the_results": {"warnings": ["CdTe's bare levels, and so the dipole, are those of its partly filled plane, and may be far from a real surface's. So may the line-up, where the crystals hardly bond.", "The slab of BaTe₃ carries a field, by which its levels are put 0.13 eV higher at the interface than in its middle. The values are less sure for that.", "The joined cell has rearranged, moving an atom of Te in BaTe₃ by 1.6 Å, and another search could end elsewhere.", "The crystals have begun to react or mix, and the values include that. These atoms have lost at least half of their shortest bonds to their own crystal, and are bonded to the other: 1 Te of BaTe₃ (from Te to Cd)."]}, "run_times": ["structure search with the learned potential PET-MAD and D3 (96 atoms): 497 s on 16 vCPUs (AMD EPYC).", "r²SCAN+rVV10 potentials and edges of a bulk crystal in our DFT code, 2 runs (2 to 8 atoms): 4 to 6 s each on 16 vCPUs (AMD EPYC).", "HSE06 band edges of a bulk crystal in our DFT code, 2 runs (2 to 8 atoms): 9 to 32 s each on 16 vCPUs (AMD EPYC, Intel Xeon).", "r²SCAN+rVV10 relaxation of a slab in our DFT code, 5 runs (48 to 96 atoms): 49 to 435 s each on 16 vCPUs (AMD EPYC, Intel Xeon).", "r²SCAN+rVV10 single point of a slab in our DFT code, 5 runs (48 to 96 atoms): 87 to 632 s each on 16 vCPUs (Intel Xeon)."]}